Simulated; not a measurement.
{"series": "Two layers of SnSe₂, antiparallel", "what_changes": "the vertical field", "about": "These values are gathered from the members' own records, and the series may have further members that aren't given here. A pair of members is compared in the methods that have both. The methods disagree on it if two put it in opposite orders, each by more than any stated margin, and it's otherwise too close to tell if one is within that margin. Signs are counted likewise. A percentage is null where the mean size is within the margin. Agreement between methods doesn't show that they're right.", "quantities": [{"quantity": "the gap in the first hollow (AbC AcB), in eV", "methods_and_checks": ["Plane-wave PAW DFT in VASP, for free-standing layers with static nuclei, each in its method's own structure. Any values in HSE06 or the RPA are instead single points on the r²SCAN+rVV10 structures. Each layer's type of structure is assumed, and it may never have been made in that form. A stacking's letters are its planes' sites from the bottom, with capitals for the anions and a space between layers. A step is the electrostatic potential in the vacuum above less that below. The response to a field wasn't checked against measurements. The atoms are held."], "members": [{"member": "−2 V/nm", "r²SCAN+rVV10": 0.854, "LDA": 0.46, "HSE06": 1.206}, {"member": "−1 V/nm", "r²SCAN+rVV10": 0.917, "LDA": 0.48}, {"member": "−0.4 V/nm", "r²SCAN+rVV10": 0.946, "LDA": 0.49}, {"member": "0 V/nm", "r²SCAN+rVV10": 0.957, "LDA": 0.495, "HSE06": 1.318}, {"member": "+0.4 V/nm", "r²SCAN+rVV10": 0.962, "LDA": 0.5}, {"member": "+1 V/nm", "r²SCAN+rVV10": 0.954, "LDA": 0.505}, {"member": "+2 V/nm", "r²SCAN+rVV10": 0.913, "LDA": 0.51, "HSE06": 1.258}], "agreement": {"margin": 0.003, "all methods": {"on_each_member's_sign": {"agree": 7, "disagree": 0}, "on_each_pair's_order": {"agree": 14, "disagree": 6}}, "LDA against r²SCAN+rVV10": {"on_each_member's_sign": {"agree": 7, "disagree": 0}, "on_each_pair's_order": {"agree": 14, "disagree": 6}, "mean_difference": -0.438, "mean_absolute_difference_as_percent_of_the_mean_size": 47.1, "mean_absolute_difference_in_changes_between_members_as_percent_of_their_mean_size": 75.9}, "HSE06 against r²SCAN+rVV10": {"on_each_member's_sign": {"agree": 3, "disagree": 0}, "on_each_pair's_order": {"agree": 3, "disagree": 0}, "mean_difference": 0.353, "mean_absolute_difference_as_percent_of_the_mean_size": 38.8, "mean_absolute_difference_in_changes_between_members_as_percent_of_their_mean_size": 15.5}}}, {"quantity": "the energy of the bridge over the first hollow (AbC AcB), in meV per cell"}]}